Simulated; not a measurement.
{"formula": "InTi5Te8", "space_group": "C2/m", "property": "Bader charges", "method": {"name": "r²SCAN+rVV10, with Bader's analysis of the density", "program": "our DFT code", "known_error": "In our tests on over 100 crystals, our DFT code's and VASP's mean charges of an element differed by 0.01 e in the median, and by about 0.3 e at most, in perchlorates, where our DFT code's match a calculation with all the electrons."}, "notes": ["Sites are numbered by element in the order of the structure's list, and are given only where an element's atoms differ by 0.05 e or more.", "A Bader charge is not an oxidation state: in a salt it's usually smaller, and in an alloy it also counts how the atoms share the space.", "Our own script averages the atoms' charges, and gives any maximum of the density on a bond between two like atoms of a non-metal or metalloid to those atoms.", "Electrons between the atoms, as in an electride, count as an atom's unless the density has a maximum there.", "The values leave out spin–orbit coupling.", "The remaining notes are on the crystal's structure and ground state.", "r²SCAN+rVV10 can give a metal moments that are too large, or that the real one lacks, and can choose the wrong order."], "values": {"mean_charges_e": {"In": 0.61, "Ti": 1.4, "Te": -0.95}, "charges_of_unlike_sites_e": {"Te1": -0.97, "Te2": -1.01, "Te3": -0.92, "Te4": -0.9}, "mean_basin_volumes_Å3": {"In": 29.7, "Ti": 11.6, "Te": 34.8}}, "structure": {"cell": {"a": 20.233, "b": 3.852, "c": 9.696, "beta": 104.26}, "sites": [["In", "2a", 0, 0, 0], ["Ti", "2d", 0, 0.5, 0.5], ["Ti", "4i", 0.1481, 0, 0.4945], ["Ti", "4i", 0.2102, 0, 0.8517], ["Te", "4i", 0.0716, 0, 0.6854], ["Te", "4i", 0.2588, 0, 0.3431], ["Te", "4i", 0.3425, 0, 0.9994], ["Te", "4i", 0.4161, 0, 0.6904]], "relaxed_in": "r²SCAN+rVV10", "starting_structure": "a guess, made by putting other elements into another crystal's structure, and relaxing or resizing it with learned potentials"}, "ground_state": {"method": "r²SCAN+rVV10", "program": "our DFT code", "energy_above_hull_meV_per_atom": 23, "magnetic_order": "ferromagnetic"}, "run_times": {"this_property": ["Our DFT code, r²SCAN+rVV10 single point with Bader charges (14 atoms, 320 k-points, spin-polarised): 97 s on 16 vCPUs (AMD EPYC)."]}}